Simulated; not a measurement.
{"material": "I-4 ZnAl₂Te₄(100) on Fm-3m CrN(100)", "family": "junctions of semiconductors and insulators", "design": {"substrate": "CrN", "film": "ZnAl2Te4", "fit": 1}, "method": "One abrupt interface between two stoichiometric slabs in vacuum, at 0 K, with the film strained to the substrate. Indices are on the axes of each space group's standard setting. Each crystal was relaxed beforehand in r²SCAN+rVV10 in VASP. The learned potential PET-MAD ranked its faces and endings, and with D3 chose the arrangement, and but for magnetic metals and some other magnets set the film's thinning and inner displacements and each slab's far face, which DFT holds as they are. r²SCAN+rVV10 in our DFT code (PAW, 480 eV, dipole correction) relaxed up to 6 Å on each side of the interface, and the same atoms of each slab alone, for up to three pairs of endings. The values are those of the pair with the highest work of separation less the cost of its two cuts, which is the potential's less what the bare slabs gain in DFT. Band edges are those of the unstrained bulk crystals in HSE06, plus any spin–orbit shift from r²SCAN in VASP, lined up by the atoms' potentials in each slab's middle, and followed to the interface along any field there.", "check_against_measurements": {"summary": "The valence offsets were compared with published measurements on 103 pairs, whatever face was measured, and the conduction offsets on 40, many of them derived from measured gaps. They were 0.91 and 0.93 eV off (root mean square). Half of the valence offsets were within 0.38 eV, but 19 missed by over 1 eV, and the worst by 3.9 eV. Sorted afterwards, those with a face that is said to be made neutral by a partly filled plane, or with a warning of a field, did no better than predicting no change, and those with a gap of over 6 eV were about 1.2 eV off. The work and the dipole are unchecked. About a fifth of the library was added after this comparison: most of its magnets, ordered alloys and semimetals, every crystal of over 24 atoms, and those with Pr, Nd or a noble gas.", "properties": {"valence offset": {"bar": "missed, with a mean error in a change of 0.92 eV, against a bar of 0.35 and 1.76 for predicting no change", "least_change_taken_as_resolved": "0.95 eV"}, "conduction offset": {"bar": "missed, with a mean error in a change of 0.70 eV, against a bar of 0.35 and 1.42 for predicting no change", "least_change_taken_as_resolved": "0.95 eV"}}}, "known_limit": "Our DFT code often warns that a k-mesh, which is shifted off Γ, lacks the crystal's symmetry. For 107 bulk crystals with that warning, the HSE06 gaps were within 0.1 eV of VASP's. Its effect on the slabs is untested.", "warnings": ["Real CrN has another antiferromagnetic order than this one.", "HSE06 can miss a magnet's gap by over 1 eV. It makes those of iron(III)'s and chromium(III)'s oxides too wide, and those of manganese(II)'s compounds too narrow.", "Nothing tests how far the two crystals would react in time, or whether this interface could be grown. Other faces, endings or oxygen contents can give very different values."], "caution": "Some of these results are doubtful; see the notes after them.", "substrate": {"formula": "CrN", "space_group": "Fm-3m", "lattice_lengths_A": [4.15, 4.15, 4.15], "face": "(100)", "cells_in_the_ending": 1, "outer_planes_before_relaxing": "Cr₂N₂, Cr₂N₂ at 2.1 Å", "on_the_relaxed_bare_face": "each element's outermost atom lies at a depth of 0.0 Å for N and 0.1 Å for Cr", "space_group_note": "The group is that without the spins. The cell was relaxed in a magnetic order of lower symmetry.", "hse06_gap_eV": 1.62, "r2scan_rvv10_gap_without_spin_orbit_coupling_eV": 0.29, "spin_orbit_coupling_included": false, "bare_ionisation_energy_eV": 4.92, "bare_electron_affinity_eV": 3.3}, "film": {"formula": "ZnAl2Te4", "space_group": "I-4", "lattice_lengths_A": [6.006, 6.006, 11.836], "face": "(100)", "cells_in_the_ending": 1, "outer_planes_before_relaxing": "Te₂, ZnAl₂ at 1.6 Å (the cut goes through a plane of Te₄, and leaves it partly filled, with Te₂)", "on_the_relaxed_bare_face": "each element's outermost atom lies at a depth of 0.0 Å for Te, 1.5 Å for Al and 2.0 Å for Zn", "note": "The lattice lengths are the unstrained crystal's, and the bare levels the strained film's.", "hse06_gap_eV": 2.2, "r2scan_rvv10_gap_without_spin_orbit_coupling_eV": 2.06, "spin_orbit_coupling_included": true, "bare_ionisation_energy_eV": 6.08, "bare_electron_affinity_eV": 3.89}, "fit": "1 cell of ZnAl₂Te₄(100) on 4 of CrN(100), with [010] along [011], in 68.8 Å² and 218 atoms; the film is strained by −0.6% and −2.6% in the plane and +1.8% along its normal", "values": {"valence_offset_eV": -0.43, "conduction_offset_eV": 0.15, "work_of_separation_J_per_m2": 0.33, "shortest_distance_across_A": 2.88, "interface_dipole_eV": 0.74, "alignment": "straddling (type I), with the lower conduction edge in CrN and the higher valence edge in CrN"}, "standard_errors": {}, "definitions": {"valence_offset_eV": "The film's valence edge less the substrate's.", "conduction_offset_eV": "The film's conduction edge less the substrate's.", "work_of_separation_J_per_m2": "The energy to part the interface into two relaxed slabs, with the film still strained.", "shortest_distance_across_A": "The shortest distance between an atom of the substrate and one of the film.", "interface_dipole_eV": "How far joining raises the film's levels against the substrate's, from where a common vacuum level puts them."}, "search": ["the learned potential PET-MAD, with D3's dispersion, relaxed 32 placings, and has a work of separation of 0.27 J/m² for this one", "CrN ends, before relaxing and in one cell of its face, in Cr₂N₂, Cr₂N₂ at 2.1 Å", "ZnAl₂Te₄ ends, before relaxing and in one cell of its face, in Te₂, ZnAl₂ at 1.6 Å (the cut goes through a plane of Te₄, and leaves it partly filled, with Te₂)", "the potential has no spin, and was given Al in place of Cr", "in the search, magnetic CrN kept its bulk's structure throughout"], "other_endings": [], "bonding": "shortest distance across 2.88 Å (Te–Cr, the film's atom first); contacts within 1.17 times their covalent radii and 0.7 Å of both atoms' shortest: Te–Cr 2.9 per nm² at 2.88 Å", "magnetism": ["bulk CrN is antiferromagnetic, with 2.8 µB on Cr, which came lowest from 3 collinear starts in VASP's r²SCAN before it was relaxed, by 23 meV for each magnetic atom; longer and non-collinear orders weren't tried, and the real crystal's may differ", "in our DFT code's spheres, which differ from VASP's, its magnetic atoms nearest the interface have 2.3 to 2.4 µB on Cr, against 2.3 µB on Cr at the bare face; inside the slab they have 2.3 to 2.4 µB on Cr", "CrN's cells are counted as magnetic ones, and its slab's moments needn't cancel", "with spins started as in the bulk, the joined cell has −0.4 µB, and its parts 0.0"], "moments_of_the_structures_atoms_bohr_magnetons": [2.42, -0.0, -2.42, 0.0, 2.35, 0.04, -2.35, -0.04, 2.37, -0.0, -2.37, 0.0, 2.36, -0.0, -2.36, 0.0, 2.36, 0.0, -2.37, -0.0, 2.36, 0.0, -2.36, -0.0, 2.37, 0.0, -2.37, -0.0, 2.35, 0.0, -2.34, -0.0, 2.36, 0.0, -2.35, -0.0, 2.28, -0.03, -2.3, 0.02, 2.29, -0.01, -2.29, -0.0, 2.42, -0.0, -2.42, 0.0, 2.35, 0.04, -2.35, -0.04, 2.37, -0.0, -2.37, 0.0, 2.36, -0.0, -2.36, 0.0, 2.37, 0.0, -2.37, -0.0, 2.36, 0.0, -2.36, -0.0, 2.37, 0.0, -2.37, 0.0, 2.35, 0.0, -2.35, -0.0, 2.36, -0.0, -2.35, -0.0, 2.32, -0.03, -2.3, 0.03, 2.37, 0.0, -2.29, 0.01, 2.42, -0.0, -2.42, 0.0, 2.35, 0.04, -2.35, -0.04, 2.37, -0.0, -2.37, 0.0, 2.36, -0.0, -2.36, 0.0, 2.37, 0.0, -2.37, -0.0, 2.36, 0.0, -2.36, -0.0, 2.37, 0.0, -2.37, -0.0, 2.35, 0.0, -2.35, -0.0, 2.35, 0.0, -2.36, -0.0, 2.29, -0.02, -2.29, 0.03, 2.29, -0.0, -2.37, 0.0, 2.42, -0.0, -2.42, 0.0, 2.35, 0.04, -2.35, -0.04, 2.37, -0.0, -2.37, 0.0, 2.36, -0.0, -2.36, 0.0, 2.37, 0.0, -2.37, -0.0, 2.36, 0.0, -2.36, -0.0, 2.37, 0.0, -2.37, 0.0, 2.34, 0.0, -2.35, -0.0, 2.35, -0.0, -2.35, -0.0, 2.32, -0.03, -2.29, 0.03, 2.3, 0.0, -2.28, 0.01, -0.0, -0.0, -0.0, -0.0, -0.0, -0.0, -0.0, -0.0, -0.0, -0.0, -0.0, -0.0, -0.0, -0.0, -0.0, -0.0, -0.0, -0.0, -0.0, -0.0, -0.0, 0.0, -0.0, -0.0, -0.0, -0.0, -0.0, -0.0, -0.0, 0.0, -0.0, -0.01, -0.0, -0.01, 0.0, -0.0, -0.01, -0.0, -0.09, -0.0, -0.0, -0.01], "structure": {"cell_A": [[5.971, 0.0, 0.0], [0.0, 11.531, 0.0], [0.0, 0.0, 56.0]], "symbols": "Cr N Cr N Cr N Cr N Cr N Cr N Cr N Cr N Cr N Cr N Cr N Cr N Cr N Cr N Cr N Cr N Cr N Cr N Cr N Cr N Cr N Cr N Cr N Cr N Cr N Cr N Cr N Cr N Cr N Cr N Cr N Cr N Cr N Cr N Cr N Cr N Cr N Cr N Cr N Cr N Cr N Cr N Cr N Cr N Cr N Cr N Cr N Cr N Cr N Cr N Cr N Cr N Cr N Cr N Cr N Cr N Cr N Cr N Cr N Cr N Cr N Cr N Cr N Cr N Cr N Cr N Cr N Cr N Cr N Cr N Cr N Cr N Cr N Cr N Cr N Cr N Cr N Cr N Cr N Cr N Cr N Cr N Cr N Cr N Cr N Cr N Cr N Cr N Te Te Zn Al Al Te Te Te Te Zn Al Al Te Te Te Te Zn Al Al Te Te Te Te Zn Al Al Te Te Te Te Zn Al Al Te Te Te Te Zn Al Al Te Te", "substrate_atoms": 176, "positions_from_the_learned_potential_A": [[2.99, 1.84, 6.72], [1.49, 3.28, 6.72], [2.99, 4.72, 6.72], [1.49, 0.4, 6.72], [1.49, 3.38, 8.8], [2.99, 4.83, 8.8], [1.49, 0.5, 8.8], [2.99, 1.94, 8.8], [2.99, 4.93, 10.87], [1.49, 0.61, 10.87], [2.99, 2.05, 10.87], [1.49, 3.49, 10.87], [1.49, 0.71, 12.94], [2.99, 2.15, 12.94], [1.49, 3.59, 12.94], [2.99, 5.03, 12.94], [2.99, 2.26, 15.01], [1.49, 3.7, 15.01], [2.99, 5.14, 15.01], [1.49, 0.82, 15.01], [1.49, 3.8, 17.09], [2.99, 5.24, 17.09], [1.49, 0.92, 17.09], [2.99, 2.36, 17.09], [2.99, 5.35, 19.16], [1.49, 1.02, 19.16], [2.99, 2.47, 19.16], [1.49, 3.91, 19.16], [1.49, 1.13, 21.23], [2.99, 2.57, 21.23], [1.49, 4.01, 21.23], [2.99, 5.45, 21.23], [2.99, 2.67, 23.3], [1.49, 4.12, 23.3], [2.99, 5.56, 23.3], [1.49, 1.23, 23.3], [1.49, 4.22, 25.38], [2.99, 5.66, 25.38], [1.49, 1.34, 25.38], [2.99, 2.78, 25.38], [0.0, 0.0, 27.45], [1.49, 1.44, 27.45], [0.0, 2.88, 27.45], [1.49, 4.32, 27.45], [2.99, 7.6, 6.72], [1.49, 9.05, 6.72], [2.99, 10.49, 6.72], [1.49, 6.16, 6.72], [1.49, 9.15, 8.8], [2.99, 10.59, 8.8], [1.49, 6.27, 8.8], [2.99, 7.71, 8.8], [2.99, 10.7, 10.87], [1.49, 6.37, 10.87], [2.99, 7.81, 10.87], [1.49, 9.25, 10.87], [1.49, 6.48, 12.94], [2.99, 7.92, 12.94], [1.49, 9.36, 12.94], [2.99, 10.8, 12.94], [2.99, 8.02, 15.01], [1.49, 9.46, 15.01], [2.99, 10.9, 15.01], [1.49, 6.58, 15.01], [1.49, 9.57, 17.09], [2.99, 11.01, 17.09], [1.49, 6.68, 17.09], [2.99, 8.13, 17.09], [2.99, 11.11, 19.16], [1.49, 6.79, 19.16], [2.99, 8.23, 19.16], [1.49, 9.67, 19.16], [1.49, 6.89, 21.23], [2.99, 8.34, 21.23], [1.49, 9.78, 21.23], [2.99, 11.22, 21.23], [2.99, 8.44, 23.3], [1.49, 9.88, 23.3], [2.99, 11.32, 23.3], [1.49, 7.0, 23.3], [1.49, 9.99, 25.38], [2.99, 11.43, 25.38], [1.49, 7.1, 25.38], [2.99, 8.54, 25.38], [0.0, 5.77, 27.45], [1.49, 7.21, 27.45], [0.0, 8.65, 27.45], [1.49, 10.09, 27.45], [5.97, 1.84, 6.72], [4.48, 3.28, 6.72], [5.97, 4.72, 6.72], [4.48, 0.4, 6.72], [4.48, 3.38, 8.8], [5.97, 4.83, 8.8], [4.48, 0.5, 8.8], [5.97, 1.94, 8.8], [5.97, 4.93, 10.87], [4.48, 0.61, 10.87], [5.97, 2.05, 10.87], [4.48, 3.49, 10.87], [4.48, 0.71, 12.94], [5.97, 2.15, 12.94], [4.48, 3.59, 12.94], [5.97, 5.03, 12.94], [5.97, 2.26, 15.01], [4.48, 3.7, 15.01], [5.97, 5.14, 15.01], [4.48, 0.82, 15.01], [4.48, 3.8, 17.09], [5.97, 5.24, 17.09], [4.48, 0.92, 17.09], [5.97, 2.36, 17.09], [5.97, 5.35, 19.16], [4.48, 1.02, 19.16], [5.97, 2.47, 19.16], [4.48, 3.91, 19.16], [4.48, 1.13, 21.23], [5.97, 2.57, 21.23], [4.48, 4.01, 21.23], [5.97, 5.45, 21.23], [5.97, 2.67, 23.3], [4.48, 4.12, 23.3], [5.97, 5.56, 23.3], [4.48, 1.23, 23.3], [4.48, 4.22, 25.38], [5.97, 5.66, 25.38], [4.48, 1.34, 25.38], [5.97, 2.78, 25.38], [2.99, 11.53, 27.45], [4.48, 1.44, 27.45], [2.99, 2.88, 27.45], [4.48, 4.32, 27.45], [5.97, 7.6, 6.72], [4.48, 9.05, 6.72], [5.97, 10.49, 6.72], [4.48, 6.16, 6.72], [4.48, 9.15, 8.8], [5.97, 10.59, 8.8], [4.48, 6.27, 8.8], [5.97, 7.71, 8.8], [5.97, 10.7, 10.87], [4.48, 6.37, 10.87], [5.97, 7.81, 10.87], [4.48, 9.25, 10.87], [4.48, 6.48, 12.94], [5.97, 7.92, 12.94], [4.48, 9.36, 12.94], [5.97, 10.8, 12.94], [5.97, 8.02, 15.01], [4.48, 9.46, 15.01], [5.97, 10.9, 15.01], [4.48, 6.58, 15.01], [4.48, 9.57, 17.09], [5.97, 11.01, 17.09], [4.48, 6.68, 17.09], [5.97, 8.13, 17.09], [5.97, 11.11, 19.16], [4.48, 6.79, 19.16], [5.97, 8.23, 19.16], [4.48, 9.67, 19.16], [4.48, 6.89, 21.23], [5.97, 8.34, 21.23], [4.48, 9.78, 21.23], [5.97, 11.22, 21.23], [5.97, 8.44, 23.3], [4.48, 9.88, 23.3], [5.97, 11.32, 23.3], [4.48, 7.0, 23.3], [4.48, 9.99, 25.38], [5.97, 11.43, 25.38], [4.48, 7.1, 25.38], [5.97, 8.54, 25.38], [2.99, 5.77, 27.45], [4.48, 7.21, 27.45], [2.99, 8.65, 27.45], [4.48, 10.09, 27.45], [0.11, 0.11, 49.28], [3.0, 8.57, 49.19], [4.94, 0.98, 47.22], [4.13, 7.68, 47.15], [1.52, 10.17, 47.77], [2.96, 5.64, 46.1], [0.16, 3.0, 46.06], [0.07, 8.83, 45.92], [3.03, 11.38, 45.91], [1.55, 7.2, 44.45], [1.56, 1.46, 44.46], [4.54, 4.33, 44.45], [5.96, 11.45, 43.02], [3.14, 8.75, 43.0], [2.95, 2.99, 42.87], [0.13, 5.68, 42.85], [4.54, 1.46, 41.4], [4.54, 7.21, 41.4], [1.55, 10.1, 41.41], [2.97, 5.68, 39.96], [0.16, 2.99, 39.95], [5.94, 8.75, 39.81], [3.12, 11.45, 39.79], [1.56, 7.22, 38.35], [1.55, 1.45, 38.35], [4.54, 4.33, 38.35], [5.96, 11.45, 36.91], [3.14, 8.75, 36.89], [2.95, 2.99, 36.76], [0.13, 5.68, 36.74], [4.53, 1.43, 35.32], [4.55, 7.23, 35.31], [1.55, 10.09, 35.32], [3.06, 5.61, 33.88], [0.05, 3.05, 33.85], [5.94, 8.78, 33.69], [3.14, 11.39, 33.64], [1.22, 6.79, 32.55], [1.9, 1.85, 32.6], [4.57, 4.41, 32.03], [3.12, 2.79, 30.62], [5.91, 5.97, 30.55]], "relaxed_positions_A": [[2.99, 1.84, 6.72], [1.49, 3.28, 6.72], [2.99, 4.72, 6.72], [1.49, 0.4, 6.72], [1.49, 3.38, 8.8], [2.99, 4.83, 8.8], [1.49, 0.5, 8.8], [2.99, 1.94, 8.8], [2.99, 4.93, 10.87], [1.49, 0.61, 10.87], [2.99, 2.05, 10.87], [1.49, 3.49, 10.87], [1.49, 0.71, 12.94], [2.99, 2.15, 12.94], [1.49, 3.59, 12.94], [2.99, 5.03, 12.94], [2.99, 2.26, 15.01], [1.49, 3.7, 15.01], [2.99, 5.14, 15.01], [1.49, 0.82, 15.01], [1.49, 3.8, 17.09], [2.99, 5.24, 17.09], [1.49, 0.92, 17.09], [2.99, 2.36, 17.09], [2.99, 5.35, 19.16], [1.49, 1.02, 19.16], [2.99, 2.47, 19.16], [1.49, 3.91, 19.16], [1.49, 1.13, 21.23], [2.99, 2.57, 21.23], [1.49, 4.01, 21.23], [2.99, 5.45, 21.23], [2.99, 2.67, 23.3], [1.49, 4.12, 23.27], [2.99, 5.55, 23.29], [1.49, 1.23, 23.28], [1.49, 4.23, 25.37], [2.99, 5.65, 25.39], [1.49, 1.35, 25.37], [2.99, 2.77, 25.38], [-0.0, 0.01, 27.36], [1.49, 1.44, 27.4], [-0.0, 2.9, 27.36], [1.49, 4.32, 27.38], [2.99, 7.6, 6.72], [1.49, 9.05, 6.72], [2.99, 10.49, 6.72], [1.49, 6.16, 6.72], [1.49, 9.15, 8.8], [2.99, 10.59, 8.8], [1.49, 6.27, 8.8], [2.99, 7.71, 8.8], [2.99, 10.7, 10.87], [1.49, 6.37, 10.87], [2.99, 7.81, 10.87], [1.49, 9.25, 10.87], [1.49, 6.48, 12.94], [2.99, 7.92, 12.94], [1.49, 9.36, 12.94], [2.99, 10.8, 12.94], [2.99, 8.02, 15.01], [1.49, 9.46, 15.01], [2.99, 10.9, 15.01], [1.49, 6.58, 15.01], [1.49, 9.57, 17.09], [2.99, 11.01, 17.09], [1.49, 6.68, 17.09], [2.99, 8.13, 17.09], [2.99, 11.11, 19.16], [1.49, 6.79, 19.16], [2.99, 8.23, 19.16], [1.49, 9.67, 19.16], [1.49, 6.89, 21.23], [2.99, 8.34, 21.23], [1.49, 9.78, 21.23], [2.99, 11.22, 21.23], [2.99, 8.43, 23.29], [1.49, 9.88, 23.29], [2.99, 11.32, 23.29], [1.49, 7.0, 23.28], [1.5, 10.0, 25.37], [2.99, 11.41, 25.39], [1.49, 7.11, 25.37], [2.98, 8.53, 25.39], [0.01, 5.77, 27.45], [1.5, 7.22, 27.4], [0.0, 8.67, 27.36], [1.49, 10.09, 27.42], [5.97, 1.84, 6.72], [4.48, 3.28, 6.72], [5.97, 4.72, 6.72], [4.48, 0.4, 6.72], [4.48, 3.38, 8.8], [5.97, 4.83, 8.8], [4.48, 0.5, 8.8], [5.97, 1.94, 8.8], [5.97, 4.93, 10.87], [4.48, 0.61, 10.87], [5.97, 2.05, 10.87], [4.48, 3.49, 10.87], [4.48, 0.71, 12.94], [5.97, 2.15, 12.94], [4.48, 3.59, 12.94], [5.97, 5.03, 12.94], [5.97, 2.26, 15.01], [4.48, 3.7, 15.01], [5.97, 5.14, 15.01], [4.48, 0.82, 15.01], [4.48, 3.8, 17.09], [5.97, 5.24, 17.09], [4.48, 0.92, 17.09], [5.97, 2.36, 17.09], [5.97, 5.35, 19.16], [4.48, 1.02, 19.16], [5.97, 2.47, 19.16], [4.48, 3.91, 19.16], [4.48, 1.13, 21.23], [5.97, 2.57, 21.23], [4.48, 4.01, 21.23], [5.97, 5.45, 21.23], [5.97, 2.68, 23.29], [4.48, 4.12, 23.28], [5.97, 5.55, 23.3], [4.48, 1.23, 23.28], [4.48, 4.23, 25.38], [5.97, 5.66, 25.39], [4.47, 1.35, 25.37], [5.97, 2.76, 25.39], [2.99, 11.55, 27.36], [4.49, 1.43, 27.39], [2.97, 2.9, 27.43], [4.48, 4.32, 27.4], [5.97, 7.6, 6.72], [4.48, 9.05, 6.72], [5.97, 10.49, 6.72], [4.48, 6.16, 6.72], [4.48, 9.15, 8.8], [5.97, 10.59, 8.8], [4.48, 6.27, 8.8], [5.97, 7.71, 8.8], [5.97, 10.7, 10.87], [4.48, 6.37, 10.87], [5.97, 7.81, 10.87], [4.48, 9.25, 10.87], [4.48, 6.48, 12.94], [5.97, 7.92, 12.94], [4.48, 9.36, 12.94], [5.97, 10.8, 12.94], [5.97, 8.02, 15.01], [4.48, 9.46, 15.01], [5.97, 10.9, 15.01], [4.48, 6.58, 15.01], [4.48, 9.57, 17.09], [5.97, 11.01, 17.09], [4.48, 6.68, 17.09], [5.97, 8.13, 17.09], [5.97, 11.11, 19.16], [4.48, 6.79, 19.16], [5.97, 8.23, 19.16], [4.48, 9.67, 19.16], [4.48, 6.89, 21.23], [5.97, 8.34, 21.23], [4.48, 9.78, 21.23], [5.97, 11.22, 21.23], [5.97, 8.43, 23.29], [4.48, 9.88, 23.29], [5.97, 11.33, 23.29], [4.48, 7.0, 23.28], [4.48, 10.0, 25.36], [5.97, 11.41, 25.39], [4.48, 7.11, 25.37], [5.97, 8.53, 25.39], [2.99, 5.78, 27.36], [4.47, 7.22, 27.38], [2.99, 8.66, 27.36], [4.48, 10.09, 27.42], [0.09, 0.11, 49.04], [2.98, 8.57, 48.96], [4.92, 0.97, 46.99], [4.12, 7.67, 46.91], [1.5, 10.16, 47.53], [2.94, 5.64, 45.86], [0.14, 3.0, 45.83], [0.06, 8.82, 45.68], [3.01, 11.37, 45.67], [1.53, 7.2, 44.21], [1.54, 1.45, 44.22], [4.52, 4.32, 44.21], [5.94, 11.45, 42.78], [3.13, 8.75, 42.76], [2.93, 2.98, 42.63], [0.11, 5.68, 42.61], [4.52, 1.45, 41.17], [4.52, 7.21, 41.17], [1.53, 10.1, 41.17], [2.95, 5.68, 39.73], [0.14, 2.99, 39.71], [5.92, 8.75, 39.57], [3.1, 11.44, 39.56], [1.54, 7.22, 38.11], [1.54, 1.45, 38.11], [4.52, 4.33, 38.11], [5.94, 11.45, 36.67], [3.13, 8.75, 36.65], [2.93, 2.98, 36.52], [0.11, 5.68, 36.5], [4.49, 1.4, 35.04], [4.52, 7.23, 35.04], [1.54, 10.09, 35.06], [3.06, 5.61, 33.59], [-0.02, 3.05, 33.55], [5.91, 8.79, 33.43], [3.13, 11.35, 33.39], [1.24, 6.82, 32.27], [2.15, 2.1, 32.56], [4.55, 4.39, 31.72], [3.12, 2.78, 30.3], [5.77, 6.15, 30.3]], "largest_force_eV_per_A": 0.081}, "notes_on_the_results": {"warnings": ["ZnAl₂Te₄'s bare levels, and so the dipole, are those of its partly filled plane, and may be far from a real surface's. So may the line-up, where the crystals hardly bond.", "The joined cell has next to no gap in r²SCAN, so the offsets depend on how the states there are filled.", "Relaxation hadn't settled in the joined cell (0.08 eV/Å)."]}, "run_times": ["structure search with the learned potential PET-MAD and D3 (218 atoms): 463 s on 16 vCPUs (AMD EPYC).", "r²SCAN+rVV10 potentials and edges of a bulk crystal in our DFT code, 2 runs (4 to 7 atoms): 5 to 11 s each on 16 vCPUs (AMD EPYC, Intel Xeon).", "HSE06 band edges of a bulk crystal in our DFT code, 2 runs (4 to 7 atoms): 9 to 26 s each on 16 vCPUs (AMD EPYC, Intel Xeon).", "r²SCAN+rVV10 relaxation of a slab in our DFT code, 3 runs (218 atoms): 3,633 to 4,553 s each on 60 vCPUs (Intel Xeon).", "r²SCAN+rVV10 single point of a slab in our DFT code (218 atoms): 867 s on 60 vCPUs (Intel Xeon).", "r²SCAN+rVV10 relaxation of a slab in our DFT code, 2 runs (42 to 176 atoms): 80 to 542 s each on 16 vCPUs (Intel Xeon).", "r²SCAN+rVV10 single point of a slab in our DFT code, 2 runs (42 to 176 atoms): 28 to 131 s each on 16 vCPUs (Intel Xeon)."]}